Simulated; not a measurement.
{"formula": "RaRu2Xe5F22", "space_group": "Fmmm", "property": "magnetic ground state among collinear orders", "method": {"name": "r²SCAN", "program": "dft", "known_error": "On insulators without a U in our tests, it told rightly whether a magnet has a net moment or is an antiferromagnet in 124 of 135, missed measured ordered moments by 0.4 μB on average, and gave an order to 9 of 22 that really have none."}, "notes": ["The moments are spins alone, and a site's is that within a sphere whose radius is about 0.4 of its atom's shortest bond. That holds only a third to three quarters of a 4d or 5d ion's spin.", "A label such as F4 counts that element's sites, in the structure's order.", "The values with spin–orbit coupling rest on a further run, with no atom moved and the spins started along c. All the others leave it out.", "Nearly all the compounds of Ra from which the hull is built are copies of like elements' compounds, so a missing competing phase is likelier than usual.", "The magnetic orders were compared without spin–orbit coupling, which is strong on Ru, and can change which is lowest."], "caution": "Some of these results are doubtful; see the notes after them.", "values": {"magnetic_order": "ferromagnetic", "kind_of_order_is_decided_in_this_method": false, "net_moment_μB_per_formula_unit": 6.0, "magnetisation_T": 0.12, "site_moments_μB": {"Ru": 1.62, "F4": 0.1, "F5": 0.13}, "with_spin_orbit": {"sizes_of_spin_moments_μB": {"Ru": 1.61}, "net_spin_moment_μB_per_formula_unit": 5.98}, "without_it_on_the_same_k_points": {"sizes_of_spin_moments_μB": {"Ru": 1.62}, "net_spin_moment_μB_per_formula_unit": 6.0}, "list_of_orders": [{"order": "spins opposed in all of the Ru–Ru pairs at 6.15 Å and none at 6.90 Å", "energy_meV_per_magnetic_atom": -0.1}, {"order": "spins opposed in all of the Ru–Ru pairs at 6.15 Å and half at 6.90 Å", "energy_meV_per_magnetic_atom": -0.1}, {"order": "spins opposed in none of the Ru–Ru pairs at 6.15 Å and all at 6.90 Å", "energy_meV_per_magnetic_atom": -0.1}, {"order": "spins opposed in all of the Ru–Ru pairs at 6.15 Å and all at 6.90 Å", "energy_meV_per_magnetic_atom": -0.1}, {"order": "parallel spins", "energy_meV_per_magnetic_atom": 0}]}, "structure": {"cell": {"a": 12.307, "b": 13.808, "c": 13.801}, "sites": [["Ra", "4a", 0, 0, 0], ["Ru", "8e", 0.25, 0.25, 0], ["Xe", "4b", 0, 0, 0.5], ["Xe", "8c", 0, 0.25, 0.25], ["Xe", "8d", 0.25, 0, 0.25], ["F", "8i", 0, 0, 0.3546], ["F", "16m", 0, 0.122, 0.1797], ["F", "16n", 0.1881, 0, 0.1152], ["F", "16o", 0.1242, 0.1734, 0], ["F", "32p", 0.1876, 0.1726, 0.4043]], "relaxed_in": "r²SCAN", "starting_structure": "a guess, made by putting other elements into another crystal's structure, with its cell estimated from like compounds, by learned potentials and a fit to DFT's volumes"}, "ground_state": {"method": "r²SCAN", "program": "dft", "energy_above_hull_meV_per_atom": 0}, "notes_on_the_results": {"notes": ["By their coarse meshes of k-points, the list's energies can be several meV off.", "The lowest orders that were compared lie within 1 meV per magnetic atom of each other, so in this method the crystal would order only below about 10 K, if at all, unless other pairs of spins couple more strongly.", "The magnetic order is undecided, since the lowest states are too close to rank with confidence. One of them has opposed spins and no net moment, and the values are for another.", "No state is clearly lower than this one, of those found from ten collinear starts. The list's distances and energies, per Ru, are from rougher runs with fewer k-points, on the structure relaxed from parallel spins. With the two compared states relaxed and with the full k-points, the lowest of them lies 0.1 meV per Ru below this state, which is too little to count. The gap depends on the order: in r²SCAN and on the same k-points, another state, with opposed spins and no net moment, has a gap that is 0.05 eV wider. The list leaves out further states, from −0.1 up.", "Without a U, the gap in r²SCAN of a compound with moments on an open d shell can be several times too narrow."]}}